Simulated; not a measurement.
{"series": "Local modes of C_O–La_Hf in Hf₀.₅Zr₀.₅O₂ in hafnia's polar orthorhombic form, with Hf and Zr in alternate (001) planes, by charge", "what_changes": "the charge", "about": "These values are gathered from the members' own records, and the series may have further members that aren't given here. A pair of members is compared in the methods that have both. The methods disagree on it if two put it in opposite orders, each by more than any stated margin, and it's otherwise too close to tell if one is within that margin. Signs are counted likewise. A percentage is null where the mean size is within the margin. Agreement between methods doesn't show that they're right.", "quantities": [{"quantity": "the harmonic wavenumber of the highest local vibrational mode of the defect's light atoms and their neighbours, in cm⁻¹", "methods_and_checks": ["Plane-wave PAW DFT in VASP, by finite displacements, in cells of 64 to 224 sites. Each method relaxes the defect itself, on one fixed lattice. A mode counts as local only outside the host's phonon bands, so a defect with none may still vibrate faster than one whose mode lies in a gap between them. Another method's value is for the mode that is highest in r²SCAN, though it may not be that method's own highest. It's r²SCAN's value times their ratio, which may be from a smaller cell or fewer k-points. A small v is a vacancy. For modes of heavier atoms, r²SCAN passed a check against 45 measured lines in semiconductors, with none in an oxide. It found no mode for one. Its harmonic values of the rest were 2.0% off on average and 9% at worst, and its changes between defects in one host were 8% off, with the right sign in 269 of the 270 that were over 3%. HSE06 was about 2% off, and PBEsol and RPBE 3 to 4% too low."], "members": [{"member": "-1", "note": "In r²SCAN it lies 10% above the host's phonon bands. The light atom with the largest share is C (85%), which is nearest to O at 1.55 Å and Zr at 2.12 Å.", "r²SCAN": 862.0, "HSE06": 871.0, "PBEsol": 841.0, "RPBE": 851.0}, {"member": "+1", "note": "In r²SCAN it lies 12% above the host's phonon bands. The light atom with the largest share is C (66%), which is nearest to O at 1.49 Å and O at 1.50 Å.", "r²SCAN": 882.0, "HSE06": 922.0, "PBEsol": 881.0, "RPBE": 860.0}], "agreement": {"margin": 10.0, "all methods": {"on_each_member's_sign": {"agree": 2, "disagree": 0}, "on_each_pair's_order": {"agree": 0, "disagree": 0, "too_close_to_tell": 1}}, "HSE06 against r²SCAN": {"on_each_member's_sign": {"agree": 2, "disagree": 0}, "on_each_pair's_order": {"agree": 1, "disagree": 0}, "mean_difference": 24.5, "mean_absolute_difference_as_percent_of_the_mean_size": 2.8, "mean_absolute_difference_in_changes_between_members_as_percent_of_their_mean_size": 155.0}, "PBEsol against r²SCAN": {"on_each_member's_sign": {"agree": 2, "disagree": 0}, "on_each_pair's_order": {"agree": 1, "disagree": 0}, "mean_difference": -11.0, "mean_absolute_difference_as_percent_of_the_mean_size": 1.3, "mean_absolute_difference_in_changes_between_members_as_percent_of_their_mean_size": 100.0}, "RPBE against r²SCAN": {"on_each_member's_sign": {"agree": 2, "disagree": 0}, "on_each_pair's_order": {"agree": 0, "disagree": 0, "too_close_to_tell": 1}, "mean_difference": -16.5, "mean_absolute_difference_as_percent_of_the_mean_size": 1.9, "mean_absolute_difference_in_changes_between_members_as_percent_of_their_mean_size": 55.0}}}]}